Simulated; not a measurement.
{"material": "Im-3m Ta(110) on P6₃/mmc BaNiO₃(11-20)", "family": "metals on semiconductors and insulators", "design": {"substrate": "BaNiO3", "film": "Ta", "fit": 1}, "method": "One abrupt interface between two stoichiometric slabs in vacuum, at 0 K, with the film strained to the substrate. Indices are on the axes of each space group's standard setting. Each crystal was relaxed beforehand in r²SCAN+rVV10 in VASP. The learned potential PET-MAD ranked its faces and endings, and with D3 chose the arrangement, and but for magnetic metals and some other magnets set the film's thinning and inner displacements and each slab's far face, which DFT holds as they are. r²SCAN+rVV10 in our DFT code (PAW, 480 eV, dipole correction) relaxed up to 6 Å on each side of the interface, and the same atoms of each slab alone, for up to three pairs of endings. The values are those of the pair with the highest work of separation less the cost of its two cuts, which is the potential's less what the bare slabs gain in DFT. Band edges are those of the unstrained bulk crystals in HSE06, plus any spin–orbit shift from r²SCAN in VASP, lined up by the atoms' potentials in each slab's middle, and followed to the interface along any field there.", "check_against_measurements": {"summary": "The barriers were compared with published measurements on 249 pairs, whatever face was measured and with a pair's two barriers related by its measured gap, and were 0.45 eV off for electrons and 0.53 for holes (root mean square), with the largest misses on wide gaps. Their differences between two substrates under one metal beat predicting none, though for electrons only narrowly without the gaps of over 5 eV, but those between two metals on one substrate didn't: they were 0.44 eV off against 0.38, though 70% of those measured at 0.2 eV or more had the right sign. The works were compared with those of 62 pairs, mostly from liquid drops on ceramics or glass and then raised by 28% (the median by which the solid metals' calculated surface energies exceed their liquids' measured surface tensions), and were 0.76 J/m² too high on average, most of all on nitrides, SiC and diamond, and their differences were worse than predicting none (1.04 against 0.54 J/m²). The dipole is unchecked. Where two metals' barriers were calculated to differ by 0.65 eV or more, the measured difference was typically a third of that, so a ranking of metals is the calculation's, and may not hold in real contacts. The 25 electron barriers that were calculated at 0.6 eV or less, with 1.5 eV or more for holes, were 0.5 eV too low on average. About a fifth of the library was added after this comparison: most of its magnets, ordered alloys and semimetals, every crystal of over 24 atoms, and those with Pr, Nd or a noble gas. Eleven electron barriers with those metals, seven of them Cr's, were then 0.77 eV off, or 0.43 without Cr on BN, which was 2.2 eV too low. Three more were stopped unfinished.", "properties": {"electron barrier": {"bar": "missed, with an error in a change of substrate of 0.63 eV, against a bar of 0.40 and 1.31 for predicting no change", "least_change_taken_as_resolved": "0.65 eV"}, "hole barrier": {"bar": "missed, with an error in a change of substrate of 0.80 eV, against a bar of 0.40 and 1.71 for predicting no change", "least_change_taken_as_resolved": "0.8 eV"}}, "failed": {"a barrier's change between two metals on one substrate": "an error of 0.44 eV, against a bar of 0.40 and 0.38 for predicting no change", "work of separation": "an error in a change of 1.04 J/m², against a bar of 0.45 and 0.54 for predicting no change"}}, "known_limit": "Against measurements of liquid metals on crystals with a gap, this method's works of separation did worse than predicting no change. They are those of ideal, clean faces, and can be many times the measured ones, above all on diamond, SiC and nitrides.", "warnings": ["Nothing tests how far the two crystals would react in time, or whether this interface could be grown. Other faces, endings or oxygen contents can give very different values."], "caution": "Some of these results are doubtful; see the notes after them.", "substrate": {"formula": "BaNiO3", "space_group": "P6_3/mmc", "lattice_lengths_A": [5.616, 5.616, 4.764], "face": "(11-20)", "cells_in_the_ending": 1, "outer_planes_before_relaxing": "O₂, Ba₂Ni₂O₂ at 1.2 Å, O₂ at 2.5 Å, O₂ at 2.8 Å", "on_the_relaxed_bare_face": "each element's outermost atom lies at a depth of 0.0 Å for O, 1.2 Å for Ni and 1.2 Å for Ba", "hse06_gap_eV": 3.2, "r2scan_rvv10_gap_without_spin_orbit_coupling_eV": 1.62, "spin_orbit_coupling_included": true, "bare_ionisation_energy_eV": 7.12, "bare_electron_affinity_eV": 3.93}, "film": {"formula": "Ta", "space_group": "Im-3m", "lattice_lengths_A": [3.294, 3.294, 3.294], "face": "(110)", "cells_in_the_ending": 1, "outer_planes_before_relaxing": "Ta, Ta at 2.3 Å", "note": "The lattice lengths are the unstrained crystal's, and the bare levels the strained film's.", "bare_work_function_eV": 4.98}, "fit": "6 cells of Ta(110) on 1 of BaNiO₃(11-20), with [1-10] along [0001], in 46.3 Å² and 110 atoms; the film is strained by +2.3% and −1.6% in the plane and +0.0% along its normal", "values": {"electron_barrier_eV": 0.39, "hole_barrier_eV": 2.8, "work_of_separation_J_per_m2": 5.15, "shortest_distance_across_A": 2.06, "interface_dipole_eV": 0.66}, "standard_errors": {"electron_barrier_eV": 0.2, "hole_barrier_eV": 0.2, "interface_dipole_eV": 0.2}, "definitions": {"electron_barrier_eV": "The substrate's conduction edge less the Fermi level.", "hole_barrier_eV": "The Fermi level less the substrate's valence edge.", "work_of_separation_J_per_m2": "The energy to part the interface into two relaxed slabs, with the film still strained.", "shortest_distance_across_A": "The shortest distance between an atom of the substrate and one of the film.", "interface_dipole_eV": "How far joining raises the film's levels against the substrate's, from where a common vacuum level puts them.", "standard_errors": "Rough allowances for tied endings, a field in a slab, charge in r²SCAN's bands or a semimetal's gap on the k-mesh. They aren't statistical, and leave out the method's own error."}, "search": ["the learned potential PET-MAD, with D3's dispersion, relaxed 32 placings, and has a work of separation of 5.41 J/m² for this one", "BaNiO₃ ends, before relaxing and in one cell of its face, in O₂, Ba₂Ni₂O₂ at 1.2 Å, O₂ at 2.5 Å, O₂ at 2.8 Å"], "other_endings": [], "bonding": "shortest distance across 2.06 Å (Ta–O, the film's atom first); contacts within 1.17 times their covalent radii and 0.7 Å of both atoms' shortest: Ta–O 25.9 per nm² at 2.06–2.25 Å", "structure": {"cell_A": [[4.764, 0.0, 0.0], [0.0, 9.726, 0.0], [0.0, 0.0, 48.0]], "symbols": "O O Ba Ba Ni Ni O O O O O O Ba Ba Ni Ni O O O O O O Ba Ba Ni Ni O O O O O O Ba Ba Ni Ni O O O O O O Ba Ba Ni Ni O O O O O O Ba Ba Ni Ni O O O O O O Ba Ba Ni Ni O O O O O O Ba Ba Ni Ni O O O O Ta Ta Ta Ta Ta Ta Ta Ta Ta Ta Ta Ta Ta Ta Ta Ta Ta Ta Ta Ta Ta Ta Ta Ta Ta Ta Ta Ta Ta Ta", "substrate_atoms": 80, "positions_from_the_learned_potential_A": [[1.18, 9.01, 7.42], [3.56, 0.71, 7.42], [1.19, 6.75, 8.66], [3.56, 2.98, 8.67], [2.37, 0.0, 8.6], [4.75, 0.0, 8.6], [3.56, 8.26, 8.64], [1.18, 1.46, 8.64], [3.56, 0.74, 9.89], [1.18, 8.98, 9.9], [1.19, 4.15, 10.0], [3.57, 5.58, 10.0], [1.18, 1.58, 11.41], [3.57, 8.14, 11.41], [2.38, 4.86, 11.27], [0.0, 4.86, 11.27], [3.57, 3.42, 11.29], [1.19, 6.31, 11.29], [3.57, 5.57, 12.52], [1.19, 4.16, 12.52], [1.19, 9.01, 12.95], [3.57, 0.72, 12.95], [1.19, 6.48, 14.2], [3.57, 3.24, 14.2], [2.38, 0.0, 14.2], [0.0, 0.0, 14.2], [3.57, 8.28, 14.2], [1.19, 1.44, 14.2], [3.57, 0.72, 15.45], [1.19, 9.01, 15.45], [1.19, 4.14, 15.76], [3.57, 5.58, 15.76], [1.19, 1.62, 17.01], [3.57, 8.11, 17.01], [2.38, 4.86, 17.01], [0.0, 4.86, 17.01], [3.57, 3.42, 17.01], [1.19, 6.31, 17.01], [3.57, 5.58, 18.26], [1.19, 4.14, 18.26], [1.19, 9.01, 18.57], [3.57, 0.72, 18.57], [1.19, 6.48, 19.82], [3.57, 3.24, 19.82], [2.38, 0.0, 19.82], [0.0, 0.0, 19.82], [3.57, 8.28, 19.82], [1.19, 1.44, 19.82], [3.57, 0.72, 21.06], [1.19, 9.01, 21.06], [1.19, 4.14, 21.37], [3.57, 5.58, 21.37], [1.19, 1.62, 22.62], [3.57, 8.11, 22.62], [2.38, 4.86, 22.62], [0.0, 4.86, 22.62], [3.57, 3.42, 22.62], [1.19, 6.31, 22.62], [3.57, 5.58, 23.87], [1.19, 4.14, 23.87], [1.19, 9.0, 24.28], [3.57, 0.72, 24.28], [1.2, 6.44, 25.32], [3.59, 3.29, 25.32], [2.37, 0.0, 25.51], [4.76, 9.72, 25.51], [3.56, 8.28, 25.49], [1.18, 1.45, 25.49], [3.56, 0.77, 26.83], [1.18, 8.96, 26.83], [0.83, 4.19, 27.17], [3.21, 5.54, 27.17], [1.12, 1.66, 28.05], [3.5, 8.07, 28.05], [2.18, 4.64, 28.34], [4.56, 5.08, 28.34], [4.24, 2.34, 30.19], [1.85, 7.37, 30.18], [4.21, 5.77, 30.07], [1.84, 3.94, 30.07], [3.47, 4.04, 40.58], [3.47, 5.66, 38.37], [3.47, 4.04, 36.01], [3.49, 5.65, 33.65], [3.57, 4.04, 31.3], [1.09, 5.66, 40.58], [1.09, 7.28, 38.37], [1.09, 5.66, 36.01], [1.1, 7.29, 33.66], [1.18, 5.66, 31.3], [3.47, 7.28, 40.58], [3.47, 8.9, 38.37], [3.47, 7.28, 36.01], [3.48, 8.92, 33.7], [3.56, 7.25, 31.44], [1.09, 8.9, 40.58], [1.09, 0.8, 38.37], [1.09, 8.9, 36.01], [1.09, 0.78, 33.7], [1.15, 8.85, 31.36], [3.47, 0.79, 40.58], [3.47, 2.42, 38.37], [3.47, 0.8, 36.01], [3.48, 2.41, 33.66], [3.54, 0.85, 31.37], [1.09, 2.42, 40.58], [1.09, 4.04, 38.37], [1.09, 2.42, 36.01], [1.1, 4.05, 33.65], [1.18, 2.45, 31.44]], "relaxed_positions_A": [[1.18, 9.01, 7.42], [3.56, 0.71, 7.42], [1.19, 6.75, 8.66], [3.56, 2.98, 8.67], [2.37, 0.0, 8.6], [4.75, 0.0, 8.6], [3.56, 8.26, 8.64], [1.18, 1.46, 8.64], [3.56, 0.74, 9.89], [1.18, 8.98, 9.9], [1.19, 4.15, 10.0], [3.57, 5.58, 10.0], [1.18, 1.58, 11.41], [3.57, 8.14, 11.41], [2.38, 4.86, 11.27], [0.0, 4.86, 11.27], [3.57, 3.42, 11.29], [1.19, 6.31, 11.29], [3.57, 5.57, 12.52], [1.19, 4.16, 12.52], [1.19, 9.01, 12.95], [3.57, 0.72, 12.95], [1.19, 6.48, 14.2], [3.57, 3.24, 14.2], [2.38, 0.0, 14.2], [0.0, 0.0, 14.2], [3.57, 8.28, 14.2], [1.19, 1.44, 14.2], [3.57, 0.72, 15.45], [1.19, 9.01, 15.45], [1.19, 4.14, 15.76], [3.57, 5.58, 15.76], [1.19, 1.62, 17.01], [3.57, 8.11, 17.01], [2.38, 4.86, 17.01], [0.0, 4.86, 17.01], [3.57, 3.42, 17.01], [1.19, 6.31, 17.01], [3.57, 5.58, 18.26], [1.19, 4.14, 18.26], [1.19, 9.01, 18.57], [3.57, 0.72, 18.57], [1.19, 6.48, 19.82], [3.57, 3.24, 19.82], [2.38, 0.0, 19.82], [0.0, 0.0, 19.82], [3.57, 8.28, 19.82], [1.19, 1.44, 19.82], [3.57, 0.72, 21.06], [1.19, 9.01, 21.06], [1.19, 4.14, 21.37], [3.57, 5.58, 21.37], [1.19, 1.62, 22.62], [3.57, 8.11, 22.62], [2.38, 4.86, 22.62], [0.0, 4.86, 22.62], [3.57, 3.42, 22.62], [1.19, 6.31, 22.62], [3.57, 5.58, 23.87], [1.19, 4.14, 23.87], [1.15, 8.97, 24.2], [3.53, 0.75, 24.2], [1.18, 6.46, 25.35], [3.56, 3.26, 25.35], [2.33, 0.0, 25.45], [4.71, 9.72, 25.45], [3.52, 8.29, 25.43], [1.14, 1.44, 25.43], [3.51, 0.79, 26.79], [1.13, 8.93, 26.79], [0.91, 4.15, 27.15], [3.29, 5.57, 27.15], [1.06, 1.63, 28.01], [3.44, 8.09, 28.01], [2.25, 4.67, 28.32], [4.64, 5.05, 28.32], [4.29, 2.36, 30.16], [1.91, 7.35, 30.16], [4.27, 5.77, 30.06], [1.89, 3.94, 30.06], [3.33, 4.04, 40.53], [3.33, 5.66, 38.32], [3.32, 4.04, 35.96], [3.45, 5.66, 33.64], [3.6, 4.03, 31.3], [0.95, 5.66, 40.53], [0.94, 7.29, 38.32], [0.94, 5.67, 35.96], [1.07, 7.29, 33.66], [1.22, 5.68, 31.3], [3.33, 7.28, 40.53], [3.33, 8.91, 38.32], [3.32, 7.29, 35.96], [3.46, 8.92, 33.69], [3.61, 7.27, 31.41], [0.95, 8.9, 40.53], [0.94, 0.8, 38.32], [0.94, 8.91, 35.96], [1.07, 0.79, 33.69], [1.21, 8.87, 31.36], [3.33, 0.8, 40.53], [3.33, 2.42, 38.32], [3.32, 0.8, 35.96], [3.45, 2.42, 33.66], [3.59, 0.84, 31.36], [0.95, 2.42, 40.53], [0.94, 4.04, 38.32], [0.94, 2.42, 35.96], [1.07, 4.05, 33.64], [1.23, 2.44, 31.41]], "largest_force_eV_per_A": 0.067}, "notes_on_the_results": {"warnings": ["Alone, the slab of BaNiO₃ has states deep in its gap, as a face that isn't fully reconstructed does. Its bare levels, the dipole and the work may therefore be far from a real surface's, and so may the line-up where the crystals hardly bond.", "The Fermi level has reached r²SCAN's own conduction band, whose carriers hold it back, so the barriers are less sure. The edges are read just behind the relaxed atoms.", "The joined cell has rearranged, moving an atom of O in BaNiO₃ by 2.3 Å, and another search could end elsewhere.", "The crystals have begun to react or mix, and the values include that. These atoms have lost at least half of their shortest bonds to their own crystal, and are bonded to the other: 2 Ni of BaNiO₃ (from O to Ta) and 4 O of BaNiO₃ (from Ni to Ta)."]}, "run_times": ["structure search with the learned potential PET-MAD and D3 (110 atoms): 223 s on 16 vCPUs (AMD EPYC).", "r²SCAN+rVV10 potentials and edges of a bulk crystal in our DFT code (10 atoms): 5 s on 16 vCPUs (AMD EPYC).", "HSE06 band edges of a bulk crystal in our DFT code (10 atoms): 9 s on 16 vCPUs (AMD EPYC).", "r²SCAN+rVV10 relaxation of a slab in our DFT code, 3 runs (30 to 110 atoms): 79 to 560 s each on 16 vCPUs (Intel Xeon).", "r²SCAN+rVV10 single point of a slab in our DFT code, 3 runs (30 to 110 atoms): 53 to 439 s each on 16 vCPUs (Intel Xeon)."]}